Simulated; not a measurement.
{"series": "The antiphase boundary on (1 1 0) in zinc-blende GaP, by free carriers", "what_changes": "the free carriers", "about": "These values are gathered from the members' own records, and the series may have further members that aren't given here. A pair of members is compared in the methods that have both. The methods disagree on it if two put it in opposite orders, each by more than any stated margin, and it's otherwise too close to tell if one is within that margin. Signs are counted likewise. A percentage is null where the mean size is within the margin. Agreement between methods doesn't show that they're right.", "quantities": [{"quantity": "the fault's energy, in mJ/m²", "methods_and_checks": [{"for": ["10×10²⁰ free electrons per cm³", "2×10²⁰ free electrons per cm³", "2×10²⁰ free holes per cm³", "10×10²⁰ free holes per cm³"], "about": "r²SCAN relaxed a member in the DFT code, with plane waves and PAW, and any other functional is a single point on that structure, scaled to its own volume but for HSE06 and TASK. The carriers have a uniform background of opposite charge in place of dopants, in the neutral crystal's lattice. The smearing weakens their binding, and a deep level can draw only on the carriers of this short cell. Boundaries of this sort haven't been checked against measurements. The effect of strain or of carriers hasn't been checked against measurements."}, {"for": ["none"], "about": "r²SCAN relaxed a member in the DFT code, with plane waves and PAW, and any other functional is a single point on that structure, scaled to its own volume but for HSE06 and TASK. Boundaries of this sort haven't been checked against measurements."}], "members": [{"member": "10×10²⁰ free electrons per cm³", "note": "In HSE06 the DFT code warned of excitonic_instability. That is a numerical caution on a cell with little or no gap, and not a finding.", "r2SCAN": 546.0, "HSE06": 554.0, "PBEsol": 467.0, "LDA": 469.0}, {"member": "2×10²⁰ free electrons per cm³", "note": "In HSE06 the DFT code warned of excitonic_instability. That is a numerical caution on a cell with little or no gap, and not a finding.", "r2SCAN": 572.0, "HSE06": 582.0, "PBEsol": 493.0, "LDA": 493.0}, {"member": "none", "r2SCAN": 580.0, "HSE06": 590.0, "PBEsol": 501.0, "LDA": 500.0}, {"member": "2×10²⁰ free holes per cm³", "note": "In HSE06 the DFT code warned of excitonic_instability. That is a numerical caution on a cell with little or no gap, and not a finding.", "r2SCAN": 546.0, "HSE06": 554.0, "PBEsol": 472.0, "LDA": 472.0}, {"member": "10×10²⁰ free holes per cm³", "note": "In HSE06 the DFT code warned of excitonic_instability. That is a numerical caution on a cell with little or no gap, and not a finding.", "r2SCAN": 464.0, "HSE06": 455.0, "PBEsol": 402.0, "LDA": 405.0}], "agreement": {"margin": 2.0, "all methods": {"on_each_member's_sign": {"agree": 5, "disagree": 0}, "on_each_pair's_order": {"agree": 9, "disagree": 0, "too_close_to_tell": 1}}, "HSE06 against r2SCAN": {"on_each_member's_sign": {"agree": 5, "disagree": 0}, "on_each_pair's_order": {"agree": 9, "disagree": 0, "too_close_to_tell": 1}, "mean_difference": 5.4, "mean_absolute_difference_as_percent_of_the_mean_size": 1.7, "mean_absolute_difference_in_changes_between_members_as_percent_of_their_mean_size": 15.5}, "PBEsol against r2SCAN": {"on_each_member's_sign": {"agree": 5, "disagree": 0}, "on_each_pair's_order": {"agree": 9, "disagree": 0, "too_close_to_tell": 1}, "mean_difference": -74.6, "mean_absolute_difference_as_percent_of_the_mean_size": 13.8, "mean_absolute_difference_in_changes_between_members_as_percent_of_their_mean_size": 15.1}, "LDA against r2SCAN": {"on_each_member's_sign": {"agree": 5, "disagree": 0}, "on_each_pair's_order": {"agree": 9, "disagree": 0, "too_close_to_tell": 1}, "mean_difference": -73.8, "mean_absolute_difference_as_percent_of_the_mean_size": 13.6, "mean_absolute_difference_in_changes_between_members_as_percent_of_their_mean_size": 18.2}}}]}